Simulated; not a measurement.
{"film": "amorphous In–Ga–Zn oxide (In:Ga:Zn = 2:1:3)", "defect": "an added N₂ molecule", "series": "N₂ molecules in amorphous In–Ga–Zn oxide (In:Ga:Zn = 2:1:3), from site to site", "method": "Plane-wave PAW DFT in our DFT code, at the one k-point (¼, ¼, ¼) and at the film's own fixed lattice. r²SCAN found the structures, with the middle of a smooth cutoff at 330 eV in the searches and then at 540 eV. HSE06, DD-PBE0 and HISS are single points at those structures, at 510 eV. DD-PBE0 has 1/ε∞ = 0.26 of exact exchange, by the film's calculated ε∞, and HISS is a double range-separated hybrid. An even number of electrons was relaxed without spin, and then tested for a lower magnetic state in r²SCAN, but not in the hybrids. \"HSE06, relaxed\" is no single point, but has each structure converged again in HSE06. At each charge DFT relaxed starting structures about the site. Where a first round of those gave a form of the wanted sort, with an even number of electrons, a learned potential proposed more. The lowest form of that sort was taken, which needn't be the lowest in the cell. Where hops were searched, it then settled, step by step, into any lower minimum that it reaches with its charge kept, either over less than 0.2 eV or, if that minimum is no hop away, by a way no higher than its lowest hop. The film wasn't annealed about it. Only whole, neutral N₂ was searched. The first starts lay within about 3.5 Å of the chosen O, and were followed wherever they relaxed to. No dispersion correction was added, which would lower a molecule's energy in the film. Its turning and rattling are treated as harmonic vibrations, which is crude in a wide void. A formation energy counts from the free molecule at rest. The edges are from a 2×2×2 mesh through Γ. Electrons that spread over more than a quarter of the atoms are the band's, and give no value. Atoms' charges and spins, lengths and harmonic wavenumbers are r²SCAN's, the last with all but the defect's own atoms held. A free energy adds the ideal gases, those atoms' modes and an O₂'s spin states, less the chosen O's three modes for each O of the film that those atoms include or replace, and no other change in the film's vibrations or edges. To see whether the glass itself had relaxed, each of r²SCAN's forms was undone and relaxed, which can miss a gain. A form one hop away wasn't, and may include one. It's the end of a hop that was recorded, and others may end lower. In, Ga and Zn count as bonded to O, F or N within 2.65, 2.35 and 2.5 Å, and to Cl within 0.35 more. Two anions are bonded within 2.1 Å, or 2.3 with Cl. A metal's count of O leaves out an added O₂. Its bond to O is broken or made if it passes that length by 0.15 Å on both sides. Coordinates are in Å from the middle of the defect's anions, or from the O that has most of a lone hole, as are a form's distances to the chosen site and to other forms. The film's change leaves out any atom that is added or taken out, with its bonds.", "film's_making": "The film is modelled by 7 cubic, periodic and stoichiometric cells of 162 atoms, with no surface and no hydrogen of their own. A learned potential cooled each from a melt, at 10 K/ps from 1,900 to 700 K, at no pressure. 3 more of this film's cells were dropped for beginning to crystallise. r²SCAN relaxed the cells to zero pressure, though a cube keeps a shear stress of about 1 GPa, and aged them: it put a vacancy (neutral, and +2) or a proton at each O, or a hydride beside each metal atom, relaxed, undid that and relaxed again, and kept any form that was over 0.04 eV lower with no O–O or metal–metal bond. A wider search can still find lower ones. A sputtered or ALD film isn't made so, and its structure may differ.", "known_errors": "At 30 sites of ten such defects in three compositions, r²SCAN's search was repeated with up to twice the starts and other random shakes. Of their 55 forms, 51 kept their energy within 0.05 eV. The other four differed by 0.3 to 0.5 eV (20 to 35% of r²SCAN's mean gap), two each way, so a search can miss a lower form. In cells four times as large, relaxed again in r²SCAN at the lower cutoff and with no new search, 55 formation energies moved by 0.13 eV, and 39 levels by 0.12 (root mean squares; both about 9% of that gap). Those of charged added O, of two holes and of two trapped electrons moved by up to 0.5. At the same structures, 16 r²SCAN levels differed in VASP by 0.04 eV, and 47 formation energies by 0.08 (root mean squares; 3 and 6% of that gap).", "lab_check": "No energy or level of this defect in an amorphous film was compared with a measurement, so those and their trends with composition are unchecked.", "cell": {"atoms": "In24 Ga12 Zn36 O90", "side_Å": 12.56, "film's_density_g/cm³": 6.06}, "site": "cell 1, site 151, an O that was chosen beside its cell's widest void", "cell's_gap_eV": {"r²SCAN": 0.93, "HSE06": 2.02, "DD-PBE0": 2.81, "HISS": 2.91, "HSE06, relaxed": 2.08}, "charges": [{"charge": "0", "starting_structures": "27", "it_is": "an N₂ molecule", "bonds": ["N–N at 1.101 Å"], "its_anions": [{"atom": "N", "its_metals_(and_how_many_O_each_has)": "Zn at 2.24 Å (4 O), Zn at 2.46 Å (4 O)", "Bader_charge_e": -0.13}, {"atom": "N", "its_metals_(and_how_many_O_each_has)": "none", "Bader_charge_e": -0.02}], "from_the_chosen_site_Å": 2.07, "film's_change": {"furthest_move": "O by 0.54 Å", "move_over_0.5_Å": "1 O", "bonds_broken": "1 In–O and 1 Ga–O", "bonds_made": "1 In–O, 1 Ga–O and 1 Zn–O"}, "atoms_within_3.5_Å_xyz": "N -0.41 -0.03 0.36; N 0.41 0.03 -0.36; O 1.75 -1.29 1.02; Zn -2.37 0.61 -0.53; Zn 0.05 -1.91 1.87; O -1.66 -0.73 -1.97; Zn 0.64 2.43 -1.06; O -1.36 2.26 -1.00; Zn 2.37 0.46 1.57; O 1.98 2.19 0.35; Zn -1.25 -2.47 -1.23; Zn -0.18 -0.21 -3.10; O 0.91 1.46 -2.68; O -1.32 -2.80 0.77; O -1.78 1.95 1.98; O 0.66 -2.78 -1.79", "its_own_atoms'_wavenumbers_cm⁻¹": [2297, 313, 296, 206, 177, 88], "formation_energy_eV": {"r²SCAN": 1.48, "HSE06": 1.97, "DD-PBE0": 1.94, "HISS": 1.88, "HSE06, relaxed": 1.95}, "to_add_for_a_free_energy_eV": {"against": "1 bar of N₂", "100 °C": 0.61}}], "note_on_the_runs": "A run of rough relaxations has up to four, with the time of all and the steps of the longest.", "run_times": ["rough r²SCAN relaxations of a search, in our DFT code, 8 runs (162 to 164 atoms): 110 to 815 s each on 4 vCPUs (AMD EPYC, Intel Xeon).", "relaxations with a learned potential, and not DFT (164 atoms): 5 s on one shared H100.", "r²SCAN relaxation and single point, in our DFT code, 2 runs (162 to 164 atoms): 316 to 368 s each on 8 vCPUs (Intel Xeon).", "single points in HSE06, DD-PBE0, HISS, with the search for lower states, in our DFT code (164 atoms): 51 s on one H100.", "HSE06 relaxation and single point, in our DFT code (164 atoms): 25 s on one H100.", "r²SCAN force constants by finite differences, in our DFT code, 2 runs (162 to 164 atoms): 202 to 376 s each on 8 vCPUs (AMD EPYC).", "the molecule N₂ in each method, with its modes, in our DFT code (2 atoms): 130 s on 8 vCPUs (AMD EPYC).", "rough r²SCAN relaxations of a search, in our DFT code (162 atoms): 9 s on one H200.", "r²SCAN relaxation and single point, in our DFT code (162 atoms): 15 s on one H200.", "single points in HSE06, DD-PBE0, HISS, with the search for lower states, in our DFT code (162 atoms): 49 s on one H200.", "HSE06 relaxation and single point, in our DFT code (162 atoms): 23 s on one H200.", "single points in r²SCAN, HSE06, DD-PBE0, HISS, with the search for lower states, in our DFT code (162 atoms): 124 s on one H200.", "single points in HSE06, with the search for lower states, in our DFT code (162 atoms): 36 s on one H200."]}